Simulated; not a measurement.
{"formula": "BaAl2P2", "space_group": "P2_1/m", "property": "orbital make-up of the electronic states", "method": {"name": "r²SCAN, with Löwdin's projections of the states", "program": "our DFT code", "known_error": "In our tests on 61 crystals, our DFT code and VASP agreed within 0.05 eV on a centre and 1 point on a share nine times in ten, but another choice of orbitals often changes a share by 10 to 60% of itself, and typically moves a centre by 0.1 eV, or by 0.3 for an early metal's d and 0.7 for a metal's p."}, "notes": ["Our DFT code projects the states on free atoms' orbitals, made orthogonal by Löwdin's method, and our own script averages over energy, so counts and shares are approximate.", "A shell's centre is the mean energy of the middle 80% of its filled states, over all its element's atoms, and its marks are the means around their 10% and 90% points. Its count includes its share of the bonds, so a formally empty shell has one too.", "Energies are from the valence-band top, and states are counted down to −17 eV. A shell may have gaps between its marks, so its centre is a mean and needn't be a level. Weight in a distant band can pull a mark far out, and the centre too.", "The shares of the highest filled and the lowest empty state are means over any states that are degenerate with them. Those within 0.3 eV can differ, since a flatter band nearby can outweigh that state.", "The rest of the states lies in shells that aren't named, such as most elements' outer s, or in no orbital, as between the atoms. Most metals' empty p shells aren't projected on, so their neighbours' counts and shares take in part of that weight.", "The empty d shell of Ba is projected on for the shares, and not for the counts.", "The d shell of Ba is wide enough to take in part of the neighbours' states, so its weight in the filled states can be too high.", "These states are calculated without spin–orbit coupling, which would split Ba 5p."], "caution": "The crystal's structure or ground state is in some doubt; see the notes after the results.", "values": {"filled_shells": {"Ba 5p": {"electrons_per_atom": 6.0, "centre_eV": -13.88, "lower_mark_eV": -14.3, "upper_mark_eV": -12.7}, "Al 3p": {"electrons_per_atom": 1.9, "centre_eV": null, "lower_mark_eV": null, "upper_mark_eV": -0.9}, "P 3p": {"electrons_per_atom": 4.3, "centre_eV": -2.99, "lower_mark_eV": -5.5, "upper_mark_eV": -1.3}}, "shares_within_0.3_eV_of_the_valence_band_top_percent": {"P 3p": 48, "Al 3p": 26, "Ba 5d": 9, "the rest": 16}, "shares_within_0.3_eV_of_the_conduction_band_bottom_percent": {"Ba 5d": 51, "Al 3p": 17, "P 3p": 11, "the rest": 20}, "shares_of_the_highest_filled_state_percent": {"P 3p": 58, "Al 3p": 25, "Ba 5d": 6, "the rest": 12}, "shares_of_the_lowest_empty_state_percent": {"Ba 5d": 51, "Al 3p": 14, "P 3p": 12, "the rest": 23}}, "structure": {"cell": {"a": 9.715, "b": 3.968, "c": 12.589, "beta": 92.52}, "sites": [["Ba", "2e", 0.0545, 0.25, 0.3447], ["Ba", "2e", 0.6502, 0.25, 0.9042], ["Al", "2e", 0.0503, 0.25, 0.9078], ["Al", "2e", 0.262, 0.25, 0.7788], ["Al", "2e", 0.4663, 0.25, 0.3409], ["Al", "2e", 0.6796, 0.25, 0.4652], ["P", "2e", 0.0982, 0.25, 0.0973], ["P", "2e", 0.193, 0.25, 0.59], ["P", "2e", 0.5975, 0.25, 0.1764], ["P", "2e", 0.6803, 0.25, 0.656]], "relaxed_in": "r²SCAN", "starting_structure": "a guess, made by putting other elements into another crystal's structure, and relaxing or resizing it with learned potentials"}, "ground_state": {"method": "r²SCAN", "program": "our DFT code", "energy_above_hull_meV_per_atom": 55, "magnetic_order": "none"}, "notes_on_the_results": {"notes": ["Part of Al 3p lies far down, among the s bands, which pull its lower mark down to −10.9 eV, and can pull its centre too, which comes out at −4.30 eV, so neither is given as a value.", "The highest energy at which Ba 5p holds most of the states is −13.38 eV, and the next band begins 1.30 eV above that.", "The remaining notes are on the crystal's structure and ground state.", "Another structure of this formula, one built by analogy with a form of BaGa₂P₂, in space group P2_1/c, lies 36 meV per atom below the crystal.", "In r²SCAN, a gap as narrow as this crystal's is often half the real one, or less."]}, "run_times": {"this_property": ["Our DFT code, r²SCAN single point with density of states, 2 runs (20 atoms, 72 k-points, 420-point k-mesh for the density of states): 36 to 53 s each on 16 vCPUs (AMD EPYC).", "Of these, the runs added for the analysis of the shells (methods run: r²SCAN) used 9.6 vCPU-minutes.", "Of these, the runs added for the analysis of the band edges (methods run: r²SCAN) used 14 vCPU-minutes.", "A calculation may also rest on runs that weren't added for it."]}}